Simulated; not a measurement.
{"formula": "Sr2TaN3", "space_group": "Cmc2_1", "property": "lattice thermal conductivity", "of": {"temperature_K": 300}, "method": {"name": "harmonic phonons by finite displacements in r²SCAN", "program": "Our DFT code for the forces and phonopy 4.13 for the interpolation, with our own scripts for the force constants and sums", "known_error": "In our tests of r²SCAN, 11 of 136 crystals with a measured structure had an imaginary mode, and in 7 crystals whose lowest mode was at 20i to 73i cm⁻¹, VASP's lay within 9 cm⁻¹ of it."}, "notes": ["Wavevectors q are in the reciprocal axes of the conventional cell.", "The values leave out spin–orbit coupling.", "The remaining notes are on the crystal's structure and ground state.", "The gap in r²SCAN is typically 20 to 30% too narrow, by our tests."], "structure": {"cell": {"a": 11.783, "b": 6.869, "c": 5.579}, "sites": [["Sr", "8b", 0.1612, 0.1703, 0], ["Ta", "4a", 0, 0.345, 0.4732], ["N", "4a", 0, 0.3933, 0.1271], ["N", "8b", 0.1366, 0.198, 0.5318]], "relaxed_in": "r²SCAN", "starting_structure": "a guess, made by putting other elements into another crystal's structure, and relaxing or resizing it with learned potentials"}, "values": {"conductivity_W_per_m_K": null}, "ground_state": {"method": "r²SCAN", "program": "our DFT code", "energy_above_hull_meV_per_atom": 0, "magnetic_order": "none"}, "notes_on_the_results": {"notes": ["No conductivity was calculated, since the Boltzmann equation needs every phonon to be real.", "There are imaginary modes at 1 of the 7 wavevectors that were calculated. The lowest calculated mode is 15i cm⁻¹ at q = (0, 2/3, 0). It has 75% of its kinetic energy on Sr and 16% on N. So the crystal would probably distort at 0 K, unless zero-point motion prevents it. Heat can make such a structure stable, which harmonic phonons can't show."]}, "run_times": {"this_property": ["Our DFT code, r²SCAN single point, 24 runs (12 atoms): from 12 s (72 k-points) to 20 s (64 k-points) on 4 vCPUs (AMD EPYC), summing to 7.0 min.", "Our DFT code, r²SCAN single point, 87 runs: from 9 s (24 atoms, 32 k-points) to 23 s (36 atoms, 24 k-points) on 16 vCPUs (AMD EPYC), summing to 20 min.", "Our DFT code, r²SCAN DFPT permittivity and Born charges with their ground state (12 atoms, 72 k-points, further k-points of its own for the field's response): 15 s on 16 vCPUs (AMD EPYC).", "phonopy, phonon spectrum and thermal properties from given force constants (12 atoms): 3 s on 4 vCPUs (AMD EPYC).", "phonopy, phonon density of states from given force constants (12 atoms): 3 s on 4 vCPUs (AMD EPYC).", "Together these used 5.8 vCPU-hours."]}}